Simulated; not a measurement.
{"reaction": "Cu(iPr-amd) + Si2Cl6 → Cu(SiCl3) + SiCl3N(C(CH3)(NCH(CH3)2))(CH(CH3)2)", "what": "Silylation in the gas: iPr-amd on Cu changes places with SiCl3 on the Si of Si2Cl6.", "abbreviations": {"iPr-amd": "N,N'-diisopropylacetamidinate, C8H17N2"}, "about": "One reaction of two uncharged molecules in the gas. The first is a precursor for atomic layer or chemical vapour deposition, a fragment of one or the product of its earlier exchanges, and the other a co-reactant, etchant, by-product or radical that it may meet. Such reactions run where doses overlap, and are only analogues of those on a surface. The reaction was listed by rule, so the same pair may react faster in another way, and its molecules may never have been made. Each is taken as a monomer, though some, such as BH3 and many of Al's, dimerise. Formulas show which atoms are joined, and no multiple bonds.", "method": {"program": "PySCF 2.15.1, in Gaussian basis sets with density fitting. Elements beyond Kr have scalar-relativistic core potentials, and lighter ones no relativity.", "search": "The learned potential OrbMol-v2 searched each molecule's shapes, conformers and spins. It sought the path from random guesses with the bonds half made, and by drawing the free molecules together, and followed each saddle down on both sides. Isomers of one complex are taken to interconvert freely.", "structures": "The lowest few forms of each molecule and the lowest path's saddles were relaxed in ωB97X-D3(BJ), in def2-TZVP with def2-SVP on C and H. So were that path's intermediates, and the reactants' complex and the deepest one where the potential binds them by over 34 kJ/mol, in one whole spin. That functional also gave the harmonic vibrations (by finite differences), the dipoles, the Mayer bond orders and the Hirshfeld charges, whose free atoms are spherical, spin-restricted Hartree–Fock ones.", "energies": "Single points on those structures in def2-TZVPD, with no counterpoise correction. ωB97M-V is the main method, and each molecule has the spin that is lowest in it. Open shells are unrestricted, and so is a singlet saddle, pair's complex or molecule with a partly filled d shell, where ωB97X-D3(BJ) finds that lower. Those states were tested for stability only in that functional, from which the others start. The d⁰ molecules of Cr, Ru and Os were tested too, unless a doubt says otherwise, but are taken as open shells only where all four functionals prefer that by 8 kJ/mol or more, since exact exchange favours it. Other singlet molecules are restricted and untested. r²SCAN has no exact exchange, and usually puts barriers too low. Spin–orbit coupling is left out, but for the levels of free O, OH and halogen atoms, which are from separate first-order PBE0 runs in our DFT code.", "thermal_terms": "Ideal gases at 1 bar, of rigid rotors with unscaled harmonic vibrations, each in one conformer. The entropy of modes under about 100 cm⁻¹ is damped by Grimme's formula. All the methods share these terms.", "rates": "Transition-state theory from the free reactants over each saddle, with Eckart's tunnelling. That is in series with their meeting, as hard spheres 5 Å across, and with the products' parting, by detailed balance with such a meeting (or for a single product, with its falling apart at kT/h). They're forward rates, in the limit of high pressure, with any complex in a steady state. An error of 10 kJ/mol changes one eightfold at 300 °C. The shared entropies' error can be tenfold too, and isn't in the spread."}, "known_errors": ["Against measurements on small molecules, ωB97M-V missed three of our five marks. Its reaction enthalpies are off by 7 kJ/mol on average (8%) in 27 cases with no transition metal, which passed, and by 20 (24%) in 14 with one, which missed. Its 16 rates of abstraction are off threefold on average, which passed. Its 12 other rates are off twentyfold, and their changes between like cases by 106%, which missed. The worst are its only two of transition metals: Ti(NMe2)4 with NH3 is ten million times too slow, for no known reason, and Fe(CO)4 with H2, which changes spin, 20,000 times too fast. Its 20 activation energies are off by 7 kJ/mol (42%), which missed. In that order CCSD(T), which lacks that Ti case, is off by 6%, 16%, elevenfold, eightfold and 21%. Four more cases have no calculated rate. Nearly all the rates are of silanes and germanes, and none is of Mo, W, Ru, Rh or Ir, nor of an exchange between centres, a silylation, an addition to an oxo or a transfer of O.", "In 47 random cases with a rate, most of them small, a separate search from other random starts gave one over ten times higher in 1 (2%), by 300,000 times, and over ten times lower in 2.", "DFT refines only the potential's lowest saddle for a stage, unless that fails. "], "molecules": {"Cu(iPr-amd)": {"spin": "singlet", "reacting_bonds": ["Cu–N 2.02 Å, order 0.49; summed over that group's 2 donor atoms, 0.97"], "charges_e": ["Cu +0.36"], "dipole_D": 0.46, "symmetry_number": 2}, "Si2Cl6": {"spin": "singlet", "reacting_bonds": ["Si–Si 2.31 Å, order 0.90"], "charges_e": ["Si +0.24"], "dipole_D": 0.0, "symmetry_number": 6}, "Cu(SiCl3)": {"spin": "singlet", "reacting_bonds": ["Cu–Si 2.23 Å, order 1.04"], "charges_e": ["Cu +0.30"], "dipole_D": 5.52, "symmetry_number": 3}, "SiCl3N(C(CH3)(NCH(CH3)2))(CH(CH3)2)": {"spin": "singlet", "reacting_bonds": ["Si–N 1.79 Å, order 0.94; summed over that group's 2 donor atoms, 1.63"], "charges_e": ["Si +0.36"], "dipole_D": 7.33, "symmetry_number": 1}}, "reaction_enthalpy_at_298_K_kJ_mol": {"ωB97M-V": -107.0, "PW6B95-D3(BJ)": -106.2, "PBE0-D3(BJ)": -100.8, "r²SCAN-D4": -94.2, "range": "12.8 kJ/mol, 13% of their mean size", "signs": "agree"}, "of_which_zero_point_kJ_mol": 7.0, "reaction_entropy_at_298_K_J_mol_K": -9.9, "ωB97M-V_reaction_free_energy_at_1_bar_kJ_mol": {"100 °C": -103.9, "200 °C": -103.9, "300 °C": -104.1, "400 °C": -104.3}, "paths": [{"whole_spin": "singlet", "tries": 140, "path": "The lowest found. A lower one may exist.", "stages": [{"saddle_between": "the reactants' complex and the products' complex, by descents on the potential, whose saddle is like this one", "imaginary_mode_cm-1": "75i", "enthalpy_over_the_free_reactants_at_298_K_kJ_mol": {"ωB97M-V": -134.4, "PW6B95-D3(BJ)": -135.3, "PBE0-D3(BJ)": -125.7, "r²SCAN-D4": -125.4, "range": "9.9 kJ/mol, 8% of their mean size", "signs": "agree"}, "of_which_zero_point_kJ_mol": 7.1, "entropy_at_298_K_J_mol_K": -208.4, "parting": ["Cu–N 1.95 Å, order 0.55", "Si–Si 2.99 Å, order 0.40"], "forming": ["Cu–Si 3.07 Å, order 0.06", "Si–N 1.73 Å, order 1.09"], "other_bonds_between_the_two": ["Cu–Cl 2.20 Å, order 0.65"], "charge_on_the_first_reactants_atoms_e": 0.39, "structure_Å": "Cu 0.00 0.00 0.00; C -0.35 -4.14 0.57; H 0.16 -4.35 1.51; H 0.04 -4.82 -0.20; H -1.42 -4.33 0.70; C -0.13 -2.71 0.14; N -0.03 -2.41 -1.24; C -1.18 -2.68 -2.14; H -0.93 -2.11 -3.06; C -2.46 -2.08 -1.57; H -3.28 -2.19 -2.29; H -2.33 -1.01 -1.35; H -2.76 -2.59 -0.63; C -1.33 -4.14 -2.54; H -0.36 -4.56 -2.87; H -2.03 -4.22 -3.38; H -1.72 -4.76 -1.72; N -0.01 -1.71 0.93; C 0.08 -1.84 2.39; H -0.46 -2.75 2.71; C 1.55 -1.95 2.78; H 2.02 -2.83 2.32; H 2.09 -1.06 2.43; H 1.66 -2.02 3.87; C -0.61 -0.64 3.02; H -1.66 -0.56 2.70; H -0.58 -0.71 4.12; H -0.09 0.29 2.73; Cl 2.56 -0.34 -1.08; Si 1.53 -1.96 -1.84; Cl 1.87 -2.44 -3.79; Cl 2.70 -3.42 -0.89; Si 0.10 0.38 -3.05; Cl 1.31 1.75 -4.04; Cl -1.71 0.51 -4.11; Cl -0.50 1.73 -1.26"}], "lowest_complexes_found": [{"what": "the products' complex", "enthalpy_over_the_free_reactants_at_298_K_kJ_mol": {"ωB97M-V": -240.6, "PW6B95-D3(BJ)": -243.9, "PBE0-D3(BJ)": -234.1, "r²SCAN-D4": -237.0, "range": "9.8 kJ/mol, 4% of their mean size", "signs": "agree"}, "entropy_at_298_K_J_mol_K": -199.6, "parting": ["Cu–N 3.02 Å, order 0.00", "Si–Si 4.48 Å, order 0.00"], "forming": ["Cu–Si 2.24 Å, order 0.99", "Si–N 1.79 Å, order 0.97; summed over that group's 2 donor atoms, 1.77"], "other_bonds_between_the_two": ["Cu–Cl 2.26 Å, order 0.51", "C–Si 2.30 Å, order 0.14"], "charge_on_the_first_reactants_atoms_e": 0.4}, {"what": "the reactants' complex", "enthalpy_over_the_free_reactants_at_298_K_kJ_mol": {"ωB97M-V": -137.7, "PW6B95-D3(BJ)": -145.9, "PBE0-D3(BJ)": -140.1, "r²SCAN-D4": -139.1, "range": "8.2 kJ/mol, 6% of their mean size", "signs": "agree"}, "entropy_at_298_K_J_mol_K": -206.1, "parting": ["Cu–N 1.95 Å, order 0.54", "Si–Si 2.41 Å, order 0.86"], "forming": ["Cu–Si 2.98 Å, order 0.05", "Si–N 1.78 Å, order 0.96"], "other_bonds_between_the_two": ["Cu–Cl 2.51 Å, order 0.26", "Cu–Cl 2.25 Å, order 0.52"], "charge_on_the_first_reactants_atoms_e": 0.35}]}], "rates": {"°C": [100, 200, 300, 400], "log10_rate_constant_cm3_per_molecule_and_s": {"ωB97M-V": [-9.7, -9.6, -9.6, -9.6], "PW6B95-D3(BJ)": [-9.7, -9.6, -9.6, -9.6], "PBE0-D3(BJ)": [-9.7, -9.6, -9.6, -9.6], "r²SCAN-D4": [-9.7, -9.6, -9.6, -9.6], "range": [0.0, 0.0, 0.0, 0.0]}, "ωB97M-V_log10_chance_per_collision": [0.0, 0.0, 0.0, 0.0], "ωB97M-V_limited_at_300_°C_by": "the reactants' meeting, so this is only a ceiling, and the need to line up can make the real rate far lower", "ωB97M-V_tunnelling_factor_at_the_highest_saddle": [1.0, 1.0, 1.0, 1.0]}, "doubts": ["Some of these results are doubtful; see the notes after them."], "notes_on_the_results": {"doubts": ["Its highest saddle lies below the free reactants in electronic energy, where transition-state theory overstates the rate. No barrier was sought on the way into the complex before it.", "At 100 °C and 1 bar a complex's free energy in ωB97M-V is 62 kJ/mol under both the free reactants' and the products'. So once collisions have cooled it the pair can be held there, and the products may come far more slowly than this rate, which counts only free reactants."]}, "run_times": ["search over shapes, conformers and spins, with the learned potential OrbMol-v2, 2 runs (28 to 31 atoms): 116 to 213 s each on 16 vCPUs (AMD EPYC).", "ωB97X-D3(BJ) relaxations and vibrations, and single points in four functionals, in PySCF, 3 runs (5 to 31 atoms): 493 to 4,854 s each on 16 vCPUs (AMD EPYC, Intel Xeon).", "search over shapes, conformers and spins, with the learned potential OrbMol-v2, 2 runs (5 to 8 atoms): 16 to 23 s each on 4 vCPUs (AMD EPYC).", "ωB97X-D3(BJ) relaxations and vibrations, and single points in four functionals, in PySCF (8 atoms): 576 s on 8 vCPUs (AMD EPYC).", "search for a reaction's path, with the learned potential OrbMol-v2 (36 atoms): 3,288 s on 16 vCPUs (AMD EPYC).", "ωB97X-D3(BJ) saddle search and vibrations, and single points in four functionals, in PySCF (36 atoms): 19,277 s on 32 vCPUs (AMD EPYC).", "ωB97X-D3(BJ) relaxation of a complex, its vibrations, and single points in four functionals, in PySCF, 2 runs (36 atoms): 14,260 to 20,893 s each on 32 vCPUs (AMD EPYC, Intel Xeon)."]}